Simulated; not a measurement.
{"material": "P-4m2 AlInAs₂(001) [zincblende (100)] on P4/nmm LaSF(001)", "family": "junctions of semiconductors and insulators", "design": {"substrate": "LaSF", "film": "AlInAs2", "fit": 1}, "method": "One abrupt interface between two stoichiometric slabs in vacuum, at 0 K, with the film strained to the substrate. Indices are on the axes of each space group's standard setting. Each crystal was relaxed beforehand in r²SCAN+rVV10 in VASP. The learned potential PET-MAD ranked its faces and endings, and with D3 chose the arrangement, and but for magnetic metals and some other magnets set the film's thinning and inner displacements and each slab's far face, which DFT holds as they are. r²SCAN+rVV10 in our DFT code (PAW, 480 eV, dipole correction) relaxed up to 6 Å on each side of the interface, and the same atoms of each slab alone, for up to three pairs of endings. The values are those of the pair with the highest work of separation less the cost of its two cuts, which is the potential's less what the bare slabs gain in DFT. Band edges are those of the unstrained bulk crystals in HSE06, plus any spin–orbit shift from r²SCAN in VASP, lined up by the atoms' potentials in each slab's middle, and followed to the interface along any field there.", "check_against_measurements": {"summary": "The valence offsets were compared with published measurements on 103 pairs, whatever face was measured, and the conduction offsets on 40, many of them derived from measured gaps. They were 0.91 and 0.93 eV off (root mean square). Half of the valence offsets were within 0.38 eV, but 19 missed by over 1 eV, and the worst by 3.9 eV. Sorted afterwards, those with a face that is said to be made neutral by a partly filled plane, or with a warning of a field, did no better than predicting no change, and those with a gap of over 6 eV were about 1.2 eV off. The work and the dipole are unchecked. About a fifth of the library was added after this comparison: most of its magnets, ordered alloys and semimetals, every crystal of over 24 atoms, and those with Pr, Nd or a noble gas.", "properties": {"valence offset": {"bar": "missed, with a mean error in a change of 0.92 eV, against a bar of 0.35 and 1.76 for predicting no change", "least_change_taken_as_resolved": "0.95 eV"}, "conduction offset": {"bar": "missed, with a mean error in a change of 0.70 eV, against a bar of 0.35 and 1.42 for predicting no change", "least_change_taken_as_resolved": "0.95 eV"}}}, "warnings": ["Under this face, AlInAs₂'s ordered cell has planes with unlike shares of In and Al, where a random alloy's are alike. So its bare levels and the values belong to this ordering and ending, and needn't be the alloy's.", "AlInAs₂ is a small ordered cell, which stands for a crystal whose mixed atoms are usually disordered. Its gap and band edges may differ from a random one's by a few tenths of an eV.", "Nothing tests how far the two crystals would react in time, or whether this interface could be grown. Other faces, endings or oxygen contents can give very different values."], "caution": "Some of these results are doubtful; see the notes after them.", "substrate": {"formula": "LaSF", "space_group": "P4/nmm", "lattice_lengths_A": [4.039, 4.039, 6.932], "face": "(001)", "cells_in_the_ending": 1, "outer_planes_before_relaxing": "S, La at 0.8 Å, F₂ at 2.4 Å", "on_the_relaxed_bare_face": "each element's outermost atom lies at a depth of 0.0 Å for S, 0.9 Å for La and 2.5 Å for F", "hse06_gap_eV": 2.35, "r2scan_rvv10_gap_without_spin_orbit_coupling_eV": 1.82, "spin_orbit_coupling_included": true, "bare_ionisation_energy_eV": 7.01, "bare_electron_affinity_eV": 4.66}, "film": {"formula": "AlInAs2", "space_group": "P-4m2", "lattice_lengths_A": [4.14, 4.14, 5.898], "face": "(001)", "cells_in_the_ending": 2, "outer_planes_before_relaxing": "In, As₂ at 1.6 Å, Al₂ at 2.9 Å", "on_the_relaxed_bare_face": "each element's outermost atom lies at a depth of 0.0 Å for In, 0.3 Å for As and 1.8 Å for Al", "note": "The lattice lengths are the unstrained crystal's, and the bare levels the strained film's.", "hse06_gap_eV": 1.4, "r2scan_rvv10_gap_without_spin_orbit_coupling_eV": 1.22, "spin_orbit_coupling_included": true, "bare_ionisation_energy_eV": 4.74, "bare_electron_affinity_eV": 3.34}, "fit": "2 cells of AlInAs₂(001) on 2 of LaSF(001), with [110] along [110], in 32.6 Å² and 68 atoms; the film is strained by −2.5% and −2.5% in the plane and +2.6% along its normal", "values": {"valence_offset_eV": 2.24, "conduction_offset_eV": 1.28, "work_of_separation_J_per_m2": 0.93, "shortest_distance_across_A": 2.8, "interface_dipole_eV": -0.04, "alignment": "staggered (type II), with the lower conduction edge in LaSF and the higher valence edge in AlInAs₂"}, "standard_errors": {"valence_offset_eV": 0.2, "conduction_offset_eV": 0.2, "interface_dipole_eV": 0.2}, "definitions": {"valence_offset_eV": "The film's valence edge less the substrate's.", "conduction_offset_eV": "The film's conduction edge less the substrate's.", "work_of_separation_J_per_m2": "The energy to part the interface into two relaxed slabs, with the film still strained.", "shortest_distance_across_A": "The shortest distance between an atom of the substrate and one of the film.", "interface_dipole_eV": "How far joining raises the film's levels against the substrate's, from where a common vacuum level puts them.", "standard_errors": "Rough allowances for tied endings, a field in a slab, charge in r²SCAN's bands or a semimetal's gap on the k-mesh. They aren't statistical, and leave out the method's own error."}, "search": ["the learned potential PET-MAD, with D3's dispersion, relaxed 32 placings, and has a work of separation of 0.98 J/m² for this one", "LaSF ends, before relaxing and in one cell of its face, in S, La at 0.8 Å, F₂ at 2.4 Å", "AlInAs₂(001) is made neutral by a partly filled outer plane, and ends, before relaxing and in 2 cells of its face, in In, As₂ at 1.6 Å, Al₂ at 2.9 Å", "AlInAs₂'s indices are on its ordered cell's axes, and its (001) is the (100) face of its parent zincblende"], "other_endings": [], "bonding": "shortest distance across 2.80 Å (In–S, the film's atom first); contacts within 1.17 times their covalent radii and 0.7 Å of both atoms' shortest: In–S 6.1 per nm² at 2.80 Å, As–La 6.1 per nm² at 3.38 Å", "structure": {"cell_A": [[4.039, 4.039, 0.0], [-4.039, 4.039, 0.0], [0.0, 0.0, 56.0]], "symbols": "S La F F La S S La F F La S S La F F La S S La F F La S S La F F La S S La F F La S In As As Al Al As As In In As As Al Al As As In In As As Al Al As As In In As As Al Al As As In", "substrate_atoms": 36, "positions_from_the_learned_potential_A": [[-2.02, 4.04, 6.63], [0.0, 2.01, 7.53], [-4.03, 4.03, 9.15], [-2.02, 6.05, 9.14], [-2.02, 4.04, 10.75], [0.0, 2.02, 11.57], [-2.02, 4.04, 13.68], [0.0, 2.02, 14.5], [0.0, 0.0, 16.09], [2.02, 2.02, 16.09], [-2.02, 4.04, 17.68], [0.0, 2.02, 18.51], [-2.02, 4.04, 20.61], [-0.01, 2.02, 21.41], [0.0, 8.07, 23.06], [-2.02, 6.05, 23.08], [-2.02, 4.06, 24.63], [-0.12, 2.02, 25.5], [2.02, 4.04, 6.63], [0.0, 6.05, 7.53], [0.01, 4.03, 9.15], [2.02, 6.05, 9.14], [2.02, 4.04, 10.75], [0.0, 6.06, 11.57], [2.02, 4.04, 13.68], [0.0, 6.06, 14.5], [0.0, 4.04, 16.09], [2.02, 6.06, 16.09], [2.02, 4.04, 17.68], [0.0, 6.06, 18.51], [2.02, 4.04, 20.61], [0.01, 6.06, 21.41], [0.0, 4.03, 23.06], [2.02, 6.05, 23.02], [2.02, 4.01, 24.63], [0.12, 6.06, 25.5], [-2.02, 6.05, 49.37], [-0.44, 2.02, 49.11], [0.44, 6.06, 49.11], [-0.0, 4.04, 47.65], [4.04, 4.04, 47.65], [2.02, 4.02, 46.24], [-2.02, 4.05, 46.24], [2.01, 2.02, 44.6], [2.01, 6.06, 44.6], [-0.01, 2.01, 42.96], [-0.01, 6.05, 42.96], [-0.01, 4.03, 41.58], [-0.01, 8.07, 41.58], [2.01, 4.04, 40.19], [-2.03, 4.04, 40.19], [2.01, 2.02, 38.55], [2.01, 6.06, 38.55], [-0.01, 2.01, 36.91], [-0.01, 6.05, 36.91], [-0.01, 4.03, 35.52], [-0.01, 8.07, 35.52], [2.01, 4.04, 34.14], [-2.03, 4.04, 34.14], [2.01, 2.02, 32.5], [2.01, 6.06, 32.5], [-0.03, 2.01, 30.87], [0.02, 6.05, 30.87], [-0.01, 4.03, 29.46], [4.03, 4.03, 29.46], [2.01, 3.6, 28.05], [-2.03, 4.48, 28.05], [2.02, 6.06, 27.54]], "relaxed_positions_A": [[-2.02, 4.04, 6.63], [0.0, 2.01, 7.53], [-4.03, 4.03, 9.15], [-2.02, 6.05, 9.14], [-2.02, 4.04, 10.75], [0.0, 2.02, 11.57], [-2.02, 4.04, 13.68], [0.0, 2.02, 14.5], [0.0, 0.0, 16.09], [2.02, 2.02, 16.09], [-2.02, 4.04, 17.68], [0.0, 2.02, 18.51], [-2.02, 4.04, 20.61], [-0.01, 2.02, 21.44], [-0.0, 8.08, 23.04], [-2.02, 6.06, 23.07], [-2.02, 4.07, 24.63], [-0.11, 2.02, 25.47], [2.02, 4.04, 6.63], [0.0, 6.05, 7.53], [0.01, 4.03, 9.15], [2.02, 6.05, 9.14], [2.02, 4.04, 10.75], [0.0, 6.06, 11.57], [2.02, 4.04, 13.68], [0.0, 6.06, 14.5], [0.0, 4.04, 16.09], [2.02, 6.06, 16.09], [2.02, 4.04, 17.68], [0.0, 6.06, 18.51], [2.02, 4.04, 20.61], [0.01, 6.06, 21.44], [-0.0, 4.04, 23.04], [2.02, 6.06, 22.99], [2.02, 4.01, 24.63], [0.11, 6.06, 25.47], [-2.02, 6.05, 49.32], [-0.43, 2.02, 49.06], [0.44, 6.06, 49.06], [0.0, 4.04, 47.6], [4.04, 4.04, 47.6], [2.02, 4.02, 46.19], [-2.02, 4.06, 46.19], [2.02, 2.02, 44.56], [2.02, 6.06, 44.56], [-0.0, 2.01, 42.91], [-0.0, 6.05, 42.91], [-0.0, 4.03, 41.53], [-0.0, 8.07, 41.53], [2.02, 4.04, 40.14], [-2.02, 4.04, 40.14], [2.02, 2.02, 38.5], [2.02, 6.06, 38.5], [-0.0, 2.01, 36.86], [-0.0, 6.05, 36.86], [-0.0, 4.03, 35.48], [-0.0, 8.07, 35.48], [2.02, 4.04, 34.09], [-2.02, 4.04, 34.09], [2.02, 2.02, 32.45], [2.02, 6.06, 32.45], [-0.02, 2.02, 30.82], [0.02, 6.06, 30.82], [-0.0, 4.04, 29.41], [4.04, 4.04, 29.41], [2.02, 3.61, 27.99], [-2.02, 4.47, 27.99], [2.02, 6.06, 27.52]], "largest_force_eV_per_A": 0.021}, "notes_on_the_results": {"warnings": ["AlInAs₂'s bare levels, and so the dipole, are those of its partly filled plane, and may be far from a real surface's. So may the line-up, where the crystals hardly bond.", "In r²SCAN's narrower gaps the two crystals' bands overlap, so charge that passes between them may make the offsets too small.", "Alone, the slab of AlInAs₂ has rearranged, moving an atom of In by 1.2 Å, much as in the joined cell. Its bare levels are that slab's, and the work is measured against it."]}, "run_times": ["structure search with the learned potential PET-MAD and D3 (68 atoms): 115 s on 16 vCPUs (AMD EPYC).", "r²SCAN+rVV10 potentials and edges of a bulk crystal in our DFT code, 2 runs (4 to 6 atoms): 4 to 9 s each on 16 vCPUs (AMD EPYC, Intel Xeon).", "HSE06 band edges of a bulk crystal in our DFT code, 2 runs (4 to 6 atoms): 7 to 19 s each on 16 vCPUs (AMD EPYC, Intel Xeon).", "r²SCAN+rVV10 relaxation of a slab in our DFT code, 3 runs (32 to 68 atoms): 31 to 199 s each on 16 vCPUs (AMD EPYC).", "r²SCAN+rVV10 single point of a slab in our DFT code, 3 runs (32 to 68 atoms): 22 to 123 s each on 16 vCPUs (Intel Xeon)."]}